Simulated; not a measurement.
{"formula": "Fr5Br2Cl3", "space_group": "C2/m", "property": "relaxed structure and formation energy", "method": {"name": "r²SCAN+rVV10", "program": "dft", "known_error": "On compounds with a large volume per atom in our tests, it missed measured formation enthalpies by 0.06 eV per atom and volumes by 1.7% on average."}, "notes": ["A learned potential took the relaxation's first steps, and DFT finished it. No distortion of lower symmetry was looked for, except any that an order of spins or orbitals brings, so the crystal may be unstable against one.", "The values with spin–orbit coupling rest on a further run, with no atom moved. All the others leave it out.", "The hull is built from a list of measured and predicted phases of these elements, in the same method. Most of those were relaxed by a learned potential and then loosely by DFT, which in a few left the potential's cell as it was.", "A label such as Fr1 counts that element's sites, in the structure's order.", "The formation energy is relative to bcc Fr (a calculated form, as the solid has never been made), solid Br₂ and Cl₂ molecules.", "Our list of phases has no other structure of this formula, so none was compared.", "Nearly all the compounds of Fr from which the hull is built are copies of like elements' compounds, so a missing competing phase is likelier than usual.", "Francium has no stable isotope, so this crystal is radioactive.", "The gap of a halide in r²SCAN+rVV10 is typically 25 to 35% too narrow, by our tests.", "With spin–orbit coupling a gap in r²SCAN+rVV10 is usually too narrow, so it needn't be nearer the real one than the gap without."], "structure": {"cell": {"a": 18.419, "b": 4.827, "c": 13.029, "beta": 126.84}, "sites": [["Fr", "2a", 0, 0, 0], ["Fr", "4i", 0.0974, 0, 0.4168], ["Fr", "4i", 0.2899, 0, 0.1967], ["Br", "4i", 0.3345, 0, 0.7331], ["Cl", "2d", 0, 0.5, 0.5], ["Cl", "4i", 0.114, 0, 0.8706]], "relaxed_in": "r²SCAN+rVV10", "before_relaxation": {"source": "a guess, made by putting other elements into another crystal's structure, with its cell estimated from like compounds, by learned potentials and a fit to DFT's volumes", "space_group": "C2/m", "cell": {"a": 18.329, "b": 5.01, "c": 13.173, "beta": 126.28}, "sites": [["Fr", "2a", 0, 0, 0], ["Fr", "4i", 0.0948, 0, 0.4148], ["Fr", "4i", 0.2919, 0, 0.1958], ["Br", "4i", 0.3349, 0, 0.7331], ["Cl", "2d", 0, 0.5, 0.5], ["Cl", "4i", 0.1162, 0, 0.8724]]}}, "values": {"formation_energy_eV_per_atom": -2.076, "energy_above_hull_meV_per_atom": 81, "band_gap_eV": 4.48, "gap_is_direct": false, "least_direct_gap_eV": 4.55, "density_g_per_cm3": 4.95, "volume_Å3_per_atom": 46.35, "magnetic_order": "none", "formation_energy_with_spin_orbit_eV_per_atom": -2.077, "band_gap_with_spin_orbit_eV": 4.32, "least_direct_gap_with_spin_orbit_eV": 4.4, "dimensions_of_bonding": 3, "is_polar": false, "nearest_neighbours_Å": {"Fr–Cl": 3.39, "Fr–Br": 3.76}, "neighbours": {"Fr1": "2 Cl at 3.39 Å (180° apart) and 4 Br at 3.81 Å [FrCl₂Br₄ octahedron, angles 79 to 101°]", "Fr2": "3 Cl (1 at 3.42 and 2 at 3.54 Å) and 3 Br (2 at 3.76 and 1 at 3.80 Å) [FrCl₃Br₃ octahedron, angles 80 to 98°]", "Fr3": "4 Cl (2 at 3.40, 1 at 3.47 and 1 at 3.50 Å) and 2 Br at 3.80 Å [FrCl₄Br₂ octahedron, angles 79 to 98°]", "Br": "7 Fr (2 at 3.76, 3 at 3.80 and 2 at 3.81 Å)", "Cl1": "6 Fr (2 at 3.50 and 4 at 3.54 Å)", "Cl2": "5 Fr at 3.39 to 3.47 Å"}, "lowest_mixture_of_other_formulas": [{"formula": "FrCl", "space_group": "Pm-3m", "share_of_atoms": 0.6, "formation_energy_eV_per_atom": -2.266, "structure_is_by_analogy": true}, {"formula": "FrBr", "space_group": "Pm-3m", "share_of_atoms": 0.4, "formation_energy_eV_per_atom": -1.992, "structure_is_by_analogy": true}], "energy_above_that_mixture_meV_per_atom": 81}, "notes_on_the_results": {"notes": ["The relaxed crystal is itself among the listed phases, one built by analogy with a form of Cs₅Br₂Cl₃.", "No moments survive from a start with parallel spins.", "The band gap is indirect, from the zone-boundary point k = (0.5, 0.5, −0.5) to Γ. The least direct gap lies at Γ. Here k is in the reciprocal axes of the conventional cell."]}, "run_times": {"relaxation_and_ground_state": ["The learned potential PET-MAD, first guess at the structure, which DFT may not use (10 atoms): 19 s on 4 vCPUs (AMD EPYC).", "r²SCAN+rVV10 single point, 2 runs (10 atoms, 24 k-points): 21 s and 55 s (spin-polarised) on 4 vCPUs (AMD EPYC).", "r²SCAN+rVV10 relaxation, 2 runs (10 atoms): 50 s (96 k-points, 2 steps) and 93 s (24 k-points, 8 steps) on 16 vCPUs (Intel Xeon).", "r²SCAN+rVV10 single point with band energies, 2 runs (10 atoms, 24 k-points): 25 s (bands at 74 k-points) and 25 s (bands at 36 k-points) on 16 vCPUs (Intel Xeon).", "r²SCAN+rVV10 single point with band energies (10 atoms, 24 k-points, bands at 15 k-points): 25 s on 4 vCPUs (AMD EPYC).", "r²SCAN+rVV10+SOC single point with band energies, 2 runs (10 atoms, 24 k-points): 88 s (bands at 12 k-points) and 9.9 min (with a search for the band edges over many further k-points) on 16 vCPUs (Intel Xeon).", "Together these used 4.0 vCPU-hours."]}}